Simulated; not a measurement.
{"property": "ideal tensile strength", "host": "SiO2", "host_structure": "rutile-type", "load": "tension along [0 0 1]", "series": ["Ideal strengths of rutile-type SiO2", "The ideal strength of rutile-type crystals in tension along [0 0 1]"], "definition": "The crystal is stretched along [0 0 1], which is z, with its atoms and the other five stresses relaxed. The x axis is along [1 0 0]. The ideal strength is the first peak of the true stress against the engineering strain, along a path that keeps the cell's periodicity and the symmetry that the load leaves. It is an upper bound for a crystal with no defects, and real ones usually fail far below it.", "method": "r²SCAN, PBEsol and RPBE each relaxed the crystal and followed its own path, in VASP 6.6.1 (a patched build), in a cell of 6 atoms with 432 k-points and Gaussian smearing of 0.07 eV. All values are from plane waves to 600 eV and the PAW datasets Si and O_GW_new. Stresses were corrected for the basis's Pulay stress. An optimiser of ours relaxed whatever the load's symmetry leaves free, until what was left should change the stress by about 1% or 0.02 GPa, though a point, even the peak, can be some 6% high where the crystal is about to give way. The highest point was then nudged, within that symmetry, and relaxed again more tightly. A fall of under 2% or 0.03 GPa isn't counted as a peak. The peak is the highest calculated point, so its strain can be off by half a step, and its stress can be about 2% low. HSE06 is a single point at r²SCAN's peak, on 64 k-points. Its stress is the slope of its energy along that path, with r²SCAN's change to the finer mesh added, so it only estimates its own peak. The runs had no spin. r²SCAN's path was tested near its highest stress, and further back if it was unstable there. The test took the phonons by finite displacements (Phonopy), at the 4 wavevectors of a supercell of 24 atoms with 32 k-points, and long waves in every direction from the elastic constants under that stress. It misses instabilities at other wavevectors, and any that has healed by that strain. Wavevectors are in the conventional cell's reciprocal vectors. A long wave's stiffness isn't given where a phonon at Γ is imaginary. Gaps are those on the k-mesh. There is no spin–orbit coupling, zero-point motion or temperature.", "known_errors": "On the cases calculated so far, the main method missed its check against published measurements, most of them taken from abstracts or at second hand: the limit in tension should be at least the strength of the best whiskers, nanowires and sheets, and was 2.4 times that at the median of 31 axes. But it was over 10% below in 5, mostly fcc metals along [1 1 0], whose measurements are themselves doubtful. Over all, the order was right in 84% of the pairs whose measurements differ by over 30%. In a sample of cases, a finer k-mesh with less smearing moved most peaks by under 1%, but several metals' by up to 7%. Where a curve pauses, the mesh can also decide whether that pause counts as the first peak, and so change the value severalfold. Single points in a second code, our DFT code, on the same structures gave most peak stresses within 2%, and all over 1 GPa within 6%. Where PBEsol's peak was estimated in the same way as HSE06's, as a test, it missed that functional's own by 1% at the median, but by over 10% in a few cases.", "peak_stress_GPa": {"r2SCAN": 66.7, "PBEsol": 63.0, "RPBE": 54.8, "HSE06": 68.3}, "agreement": "The methods span 13.5 GPa, or 21% of their mean size.", "strain_at_the_peak_percent": {"r2SCAN": 25.0, "PBEsol": 25.0, "RPBE": 25.0}, "how_the_path_ends": {"r2SCAN, PBEsol and RPBE": "The stress passes through a smooth peak."}, "earlier_instability": "In r²SCAN the path becomes unstable at about 15.8% strain and 59.5 GPa, which is 89% of its highest stress, by a soft phonon at q = (0.5, 0.5, 0.5). Beyond that the crystal would leave this path. It may fail there, or turn into a less symmetric form that carries more, which wasn't followed.", "peak_stress_over_modulus_under_this_load_r2SCAN": 0.103, "unstrained_crystal": {"space_group": "P4_2/mnm (136)", "conventional_cell_to_which_the_indices_refer": {"r2SCAN": {"a_ang": 4.186, "c_ang": 2.67}, "PBEsol": {"a_ang": 4.197, "c_ang": 2.681}, "RPBE": {"a_ang": 4.272, "c_ang": 2.697}}, "modulus_under_this_load_from_the_elastic_constants_r2SCAN_GPa": 648, "the_same_from_a_parabola_through_the_path's_first_three_points_r2SCAN_GPa": 651, "structure_r2SCAN": {"cell_ang": [[4.186, 0.0, 0.0], [0.0, 4.186, 0.0], [0.0, 0.0, 2.67]], "atoms_ang": ["Si 0.000 0.000 0.000", "Si 2.093 2.093 1.335", "O 1.282 1.282 0.000", "O 2.904 2.904 0.000", "O 0.811 3.375 1.335", "O 3.375 0.811 1.335"]}}, "path_r2SCAN": {"columns": ["strain_percent", "stress_GPa", "energy_meV_per_atom", "volume_change_percent", "strain_along_x_percent", "strain_along_y_percent", "the_Si–O_bond_that_stretches_most_ang", "gap_eV"], "rows": ["0.0 | 0.0 | 0.0 | 0.0 | 0.0 | 0.0 | 1.76 | 6.51", "1.0 | 6.29 | 1.5 | 0.4 | -0.3 | -0.3 | 1.769 | 6.37", "2.5 | 14.9 | 9.2 | 1.0 | -0.7 | -0.7 | 1.783 | 6.16", "5.0 | 27.4 | 34.6 | 2.1 | -1.4 | -1.4 | 1.808 | 5.82", "7.5 | 37.8 | 73.2 | 3.2 | -2.0 | -2.0 | 1.832 | 5.5", "10.0 | 46.3 | 122.2 | 4.4 | -2.6 | -2.6 | 1.858 | 5.2", "12.5 | 53.0 | 179.4 | 5.6 | -3.1 | -3.1 | 1.884 | 4.93", "15.0 | 58.3 | 242.8 | 6.9 | -3.6 | -3.6 | 1.911 | 4.68", "17.5 | 62.0 | 310.6 | 8.2 | -4.0 | -4.0 | 1.939 | 4.47", "20.0 | 64.5 | 381.4 | 9.6 | -4.4 | -4.4 | 1.967 | 4.29", "22.5 | 65.9 | 453.9 | 11.1 | -4.8 | -4.8 | 1.995 | 4.12", "25.0 | 66.7 | 527.0 | 12.7 | -5.0 | -5.0 | 2.024 | 3.96", "27.5 | 66.3 | 599.8 | 14.3 | -5.3 | -5.3 | 2.054 | 3.76", "30.0 | 65.4 | 671.5 | 16.1 | -5.5 | -5.5 | 2.084 | 3.52", "32.5 | 63.6 | 741.5 | 17.8 | -5.7 | -5.7 | 2.114 | 3.32"]}, "tests_of_stability_r2SCAN": {"columns": ["strain_percent", "lowest_phonon", "stiffness_of_the_softest_long_wave_GPa"], "rows": ["12.5 | 6.27 THz at q = (0.5, 0.5, 0.5) | 123.9", "15.0 | 3.02 THz at q = (0.5, 0.5, 0.5) | 102.5", "17.5 | 4.38i THz at q = (0.5, 0.5, 0.5) | –", "20.0 | 6.66i THz at q = (0.5, 0.5, 0.5) | –"]}, "path_PBEsol_strain_percent_and_stress_GPa": "0.0 -0.03; 1.0 5.81; 2.5 13.8; 5.0 25.5; 7.5 35.2; 10.0 43.1; 12.5 49.5; 15.0 54.5; 17.5 58.1; 20.0 60.5; 22.5 62.1; 25.0 63.0; 27.5 62.8; 30.0 62.2; 32.5 60.9", "path_RPBE_strain_percent_and_stress_GPa": "0.0 0.0; 1.0 5.35; 2.5 12.7; 5.0 23.3; 7.5 32.1; 10.0 39.2; 12.5 44.7; 15.0 48.8; 17.5 51.8; 20.0 53.7; 22.5 54.6; 25.0 54.8; 27.5 54.0; 30.0 52.8", "at_the_highest_stress_r2SCAN": {"space_group": "P4_2/mnm (136)", "stresses_xx_yy_zz_yz_xz_xy_GPa_tension_positive": [-0.07, -0.07, 66.7, 0.0, 0.0, 0.0], "bonds_in_the_cell_with_their_lengths_unstrained_and_here_ang": ["8 Si–O: 1.76 to 2.02", "4 Si–O: 1.81 to 1.67"], "structure": {"cell_ang": [[3.975, 0.0, 0.0], [0.0, 3.975, 0.0], [0.0, 0.0, 3.337]], "atoms_ang": ["Si 0.000 0.000 0.000", "Si 1.987 1.987 1.668", "O 1.178 1.178 0.000", "O 2.797 2.797 0.000", "O 0.810 3.165 1.668", "O 3.165 0.810 1.668"]}}, "gaps_there_on_HSE06's_mesh_eV": {"HSE06": 4.99, "r2SCAN": 3.96}, "run_times": ["r²SCAN relaxation of the crystal, in VASP (6 atoms): 101 s on 16 vCPUs (AMD EPYC).", "r²SCAN relaxations along the path, in VASP (6 atoms): 283 s on 16 vCPUs (AMD EPYC).", "HSE06 single point at the peak, in VASP (6 atoms): 103 s on 32 vCPUs (AMD EPYC).", "r²SCAN single point at the peak, in VASP (6 atoms): 16 s on 16 vCPUs (AMD EPYC).", "r²SCAN phonons and stiffness of the unstrained crystal, in VASP (24 atoms): 247 s on 32 vCPUs (AMD EPYC).", "r²SCAN phonons and stiffness of the strained crystal, in VASP, 4 runs (24 atoms): 211 to 293 s each on 32 vCPUs (AMD EPYC, Intel Xeon).", "PBEsol relaxation of the crystal, in VASP (6 atoms): 21 s on 16 vCPUs (AMD EPYC).", "PBEsol relaxations along the path, in VASP (6 atoms): 125 s on 16 vCPUs (AMD EPYC).", "RPBE relaxation of the crystal, in VASP (6 atoms): 21 s on 16 vCPUs (Intel Xeon).", "RPBE relaxations along the path, in VASP (6 atoms): 102 s on 16 vCPUs (AMD EPYC)."]}